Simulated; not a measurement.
{"formula": "Ta9NbO25", "space_group": "I-4", "property": "surface energy and band edges", "of": {"face": "(2 1 1)", "terminations": ["O, with O at 0.14 Å, O at 0.25 Å, TaO2 at 0.43 Å and TaO2 at 0.66 Å beneath it as cut", "O, with TaO2 at 0.13 Å and TaO at 0.38 Å beneath it as cut"]}, "method": {"name": "r²SCAN on a slab", "program": "dft"}, "notes": ["The cut parts a slightly buckled plane of atoms, and a face that ends in the whole plane can have very different values.", "The cut breaks 11.2 Ta–O (1.83 to 2.28 Å) bonds per nm², for the two new faces together.", "The slab's two sides differ, so its energy and stress are their means, and any pair of numbers is in the order of the terminations.", "The slab is bare and stoichiometric. A learned potential (PET-OMat) chose its cut.", "The values leave out spin–orbit coupling.", "The remaining notes are on the crystal's structure and ground state.", "In a wide-gap oxide of Ti, V, Nb, Ta, Mo or W, the gap in r²SCAN is typically 0 to 15% below the measured edge of absorption, by our tests."], "caution": "Some of these results are doubtful; see the notes after them.", "values": {"mean_surface_energy_J_per_m2": null, "ionisation_energy_eV": null, "electron_affinity_eV": null}, "structure": {"cell": {"a": 15.835, "c": 3.821}, "sites": [["Ta", "2a", 0, 0, 0], ["Ta", "8g", 0.1008, 0.22, 0.0051], ["Ta", "8g", 0.1207, 0.6795, 0.9912], ["Nb", "2c", 0, 0.5, 0.25], ["O", "2b", 0, 0, 0.5], ["O", "8g", 0.0129, 0.7217, 0.9999], ["O", "8g", 0.0507, 0.1157, 0.0031], ["O", "8g", 0.0598, 0.4221, 0.5085], ["O", "8g", 0.1124, 0.2517, 0.5048], ["O", "8g", 0.1497, 0.6606, 0.4936], ["O", "8g", 0.177, 0.7859, 0.9957]], "relaxed_in": "r²SCAN", "starting_structure": "a guess, made by putting other elements into another crystal's structure, and relaxing or resizing it with learned potentials", "slab": {"atoms": 210, "thickness_A": 20.2, "surface_cell": {"a": 11.36, "b": 12.58, "gamma": 94.4}}}, "ground_state": {"method": "r²SCAN", "program": "dft", "energy_above_hull_meV_per_atom": 0, "magnetic_order": "none"}, "notes_on_the_results": {"notes": ["As cut, the slab has an electric field inside, from a polar cut or from charge that passes between its sides, and it wasn't relaxed. Another termination of this face needn't have one. Such a field tilts a slab's levels, and makes its energy depend on its thickness. So its figures are unreliable, and none is given as a value."], "on_the_method": {"known_error": "None applies, since it gives no value."}}, "run_times": {"this_property": ["The learned potential PET-OMat, first guess at the structure, which DFT may not use (35 atoms): 17 s on 4 vCPUs (Intel Xeon).", "The learned potential PET-OMat, screening and relaxations of candidate slabs, 8 runs: from 8 s (at most 128 atoms) to 8.7 min (at most 128 atoms, 7 faces) on 16 vCPUs, summing to 32 min.", "r²SCAN single point, 19 runs: from 14 s (70 atoms, 4 k-points, cell with vacuum) to 13 min (175 atoms, 25 k-points, cell with vacuum) on 16 vCPUs, summing to 61 min.", "r²SCAN single point, 5 runs (35 atoms): from 43 s (28 k-points) to 70 s (48 k-points) on 4 vCPUs (AMD EPYC), summing to 4.3 min.", "r²SCAN single point, 3 runs (210 atoms, 25 k-points, cell with vacuum): 9.8 to 12 min each on 32 vCPUs (AMD EPYC), summing to 33 min.", "r²SCAN relaxation in a fixed cell, 4 runs (cell with vacuum): from 55 s (70 atoms, 10 k-points, 8 steps) to 6.8 min (210 atoms, 4 k-points, 10 steps) on 16 vCPUs (AMD EPYC), summing to 15 min.", "r²SCAN single point with band energies, 2 runs (cell with vacuum): 2.0 min (105 atoms, 12 k-points, bands at 21 k-points) and 9.1 min (210 atoms, 9 k-points, bands at 14 k-points) on 16 vCPUs (AMD EPYC).", "r²SCAN single point with band energies (35 atoms, 24 k-points, bands at 1 k-point): 15 s on 4 vCPUs (AMD EPYC).", "HSE06 single point with band energies (35 atoms, 24 k-points, bands at 2 k-points): 1.8 min on 16 vCPUs (AMD EPYC).", "HSE06 single point, 2 runs (4 k-points, cell with vacuum): 1.9 min (70 atoms) and 12 min (140 atoms) on 16 vCPUs (AMD EPYC).", "Together these used 54 vCPU-hours.", "These runs were for 7 cuts of its faces together."]}}